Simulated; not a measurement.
{"property": "how strain changes a point defect's energies", "host": "monoclinic ZrO2", "formula": "ZrO2", "defect": "Al on a site of Zr paired with Al on a site of Zr", "symbol": "Al_Zr–Al_Zr", "method": "Plane-wave PAW DFT, in a supercell of 144 sites with one k-point away from Γ, Gaussian smearing of 0.01 eV and no symmetry, at 0 K and without vibrations, dispersion or spin–orbit coupling. Each charge starts from its own lowest site, structure and spin, which a search of many sites, rebonded shapes and random moves had found in r²SCAN and HSE06, without strain and with an older build. HSE06 relaxed the atoms to 0.005 eV/Å without strain, and to 0.01 at each strain of the series. DD-r²SCAN and r²SCAN each moved the atoms again, without strain. Each method has its own lattice and elastic constants, and its cutoff's middle is 510 eV in HSE06, 570 eV in DD-r²SCAN and 570 eV in r²SCAN. DD-r²SCAN is a dielectric-dependent global hybrid on r²SCAN, whose 20.6% of exact exchange is the inverse of r²SCAN's optical permittivity. Each relaxed cell was searched for lower electronic states. A strained one starts from the unstrained structure and magnetic order, so another form may come lower under strain. Dipoles come from the stress less the perfect supercell's, averaged over the defect's own symmetry. Charged formation energies have Kumagai and Oba's correction, with r²SCAN's static permittivity and its slope in the strain. Their dipoles take the band edge's own slope, in place of the program's estimated offset.", "known_error": "Against measurements, and as a share of their mean size, HSE06 missed the volumes of 12 dopants in Si, Ge, GaAs and diamond by 20% on average, the pressure shifts of 16 levels in Si, Ge, GaAs and InP by 19%, and the traceless dipoles of 6 defects in Si and diamond by 26%, with every clear sign right. Most of those levels' shifts are largely the band's own. No other host was checked, and so no oxide or nitride.", "definitions": "Strain and stress are positive in tension. The conventional cell's a lies along x and its b in the plane of x and y, and tensors are listed as xx, yy, zz, yz, xz and xy. The elastic dipole is minus the formation energy's slope in the strain, with the atoms' chemical potentials fixed. The relaxation volume is that energy's slope in the pressure, where 1 Å³ is 6.24 meV/GPa. It's the crystal's change of volume at a fixed number of sites. An atom's listed neighbours are only its nearest, and may leave out bonds that are over about a tenth longer. A charged defect's values depend on where its electrons go, and have the Fermi level tied to the valence band's top unless they name the conduction band. Where a strain splits either edge, dipoles and slopes take its mean, while the series takes the highest valence state and the lowest conduction one. Under biaxial strain the crystal is a film on the named plane with a free face, and under uniaxial stress a bar along the named direction with free sides, both by linear elasticity. The values hold only for the printed form and its copies under the host's symmetry. Any form on an unlike site or along an unlike bond wasn't strained, though it can lie close in energy and have slopes of the other sign.", "notes": ["By the search it can also take the charge +1, at which it wasn't strained."], "host_crystal": {"space_group": "P2_1/c", "a_b_c_Å": {"HSE06": [5.15, 5.197, 5.323], "DD-r²SCAN": [5.135, 5.199, 5.305], "r²SCAN": [5.153, 5.225, 5.33]}, "β_in_HSE06_degrees": 99.6, "volume_per_atom_Å3": {"HSE06": 11.71, "DD-r²SCAN": 11.65, "r²SCAN": 11.8}, "bulk_modulus_GPa": {"HSE06": 203, "DD-r²SCAN": 185, "r²SCAN": 176}, "elastic_constants_in_HSE06_GPa": {"C11": 344, "C12": 177, "C13": 107, "C15": 45, "C22": 393, "C23": 170, "C25": -6, "C33": 293, "C35": 1, "C44": 87, "C46": -10, "C55": 92, "C66": 130}, "band_gap_eV": {"HSE06": 5.3, "DD-r²SCAN": 6.02, "r²SCAN": 4.15}, "gap_under_pressure_meV_per_GPa": {"HSE06": -3.6, "DD-r²SCAN": 1.9, "r²SCAN": 0.8}, "dipole_to_add_per_unit_charge_for_the_conduction_band_in_HSE06_eV": [0.1, 3.7, -3.5, 0.0, -2.1, 0.0]}, "states": [{"charge": 0, "net_spin_μB": 0, "structure_in_HSE06": {"point_group_within_0.1_Å": "-1", "in_words": "One Al has 5 O at 1.83 to 2.00 Å, and lies 0.39 Å from a site of Zr, which in the perfect crystal has 7 neighbours at a mean 2.15 Å. A second has the same distances. The host's other largest moves are O by 0.79 Å and O by 0.79 Å.", "nearest_atoms_Å": ["Al 1.08 0.28 1.86", "Al -1.09 -0.28 -1.86", "O 1.68 0.89 3.48", "O -1.69 -0.89 -3.48", "O -2.57 0.86 -1.89", "O 0.22 -0.54 0.42", "O 2.56 -0.87 1.89", "O -0.22 0.54 -0.43", "O 1.92 1.63 0.84", "O -1.93 -1.63 -0.84", "O -0.54 1.32 2.40", "O 0.53 -1.32 -2.41"]}, "Bader_charges_and_volumes_in_HSE06": "Al +2.59 e and 3.3 Å³; Al +2.59 e and 3.3 Å³; the perfect host's O -1.36 e and 12.7 Å³; the perfect host's Zr +2.73 e and 9.8 Å³", "elastic_dipole_eV": {"HSE06": [-15.7, -22.3, -3.1, 6.5, 2.9, -6.0], "DD-r²SCAN": [-17.1, -25.7, -3.7, 6.6, 3.1, -5.9], "r²SCAN": [-15.9, -24.2, -3.2, 6.3, 3.1, -5.5]}, "relaxation_volume_Å3": {"HSE06": -8.8, "DD-r²SCAN": -9.1, "r²SCAN": -9.0}, "slopes_of_the_formation_energy": {"meV_per_%_of_biaxial_strain": {"(0 0 1)": {"HSE06": 363, "DD-r²SCAN": 401, "r²SCAN": 381}}, "meV_per_%_of_strain_under_uniaxial_stress": {"[1 0 0]": {"HSE06": 78, "DD-r²SCAN": 74, "r²SCAN": 72}}}}, {"charge": -2, "net_spin_μB": 0, "structure_in_HSE06": {"point_group_within_0.1_Å": "1", "in_words": "One Al has 5 O at 1.86 to 2.00 Å, and lies 0.22 Å from a site of Zr, which in the perfect crystal has 7 neighbours at a mean 2.15 Å. One Al has 5 O at 1.88 to 2.03 Å, and lies 0.22 Å from a site of Zr, which in the perfect crystal has 7 neighbours at a mean 2.15 Å. The host's other largest moves are O by 0.45 Å, O by 0.40 Å, O by 0.33 Å and O by 0.33 Å.", "nearest_atoms_Å": ["Al -0.26 -1.50 1.36", "Al 0.26 1.51 -1.36", "O -1.73 -0.40 1.13", "O -1.16 -2.90 2.20", "O -1.27 0.42 -1.53", "O 1.11 0.44 -0.01", "O -0.69 2.91 -0.47", "O -0.39 2.19 -3.05", "O -0.85 -2.16 -0.37", "O 0.61 -0.27 2.63", "O 1.36 -2.42 0.61", "O 1.84 2.57 -2.05", "O 1.23 -2.75 3.30", "O 1.70 2.83 0.70"]}, "Bader_charges_and_volumes_in_HSE06": "Al +2.58 e and 3.7 Å³; Al +2.59 e and 3.5 Å³", "elastic_dipole_eV": {"HSE06": [-7.1, -19.9, -6.7, -1.1, 1.1, 1.8], "DD-r²SCAN": [-5.6, -22.9, -2.6, -1.5, 0.6, 2.1], "r²SCAN": [-5.2, -21.6, -2.4, -1.3, 0.8, 1.9]}, "relaxation_volume_Å3": {"HSE06": -6.9, "DD-r²SCAN": -3.6, "r²SCAN": -3.8}, "relaxation_volume_with_the_Fermi_level_at_the_conduction_band_Å3": {"HSE06": -5.8, "DD-r²SCAN": -4.3, "r²SCAN": -4.0}, "slopes_of_the_formation_energy": {"meV_per_%_of_biaxial_strain": {"(0 0 1)": {"HSE06": 211, "DD-r²SCAN": 261, "r²SCAN": 246}}, "meV_per_%_of_strain_under_uniaxial_stress": {"[1 0 0]": {"HSE06": -12, "DD-r²SCAN": -42, "r²SCAN": -38}}}}], "levels": [{"transition": "(0/-2)", "notes": ["These charges' lowest forms are different centres, on unlike sites, along unlike axes or with their parts exchanged. So this level and its shifts hold only if the defect can move from one to the other."], "above_the_valence_band_eV": {"HSE06": 1.85, "DD-r²SCAN": 2.15, "r²SCAN": 1.04}, "growth_of_its_distance_from_the_valence_band_meV_per_GPa": {"HSE06": 6, "DD-r²SCAN": 17, "r²SCAN": 16}, "growth_of_its_distance_from_the_conduction_band_meV_per_GPa": {"HSE06": -9, "DD-r²SCAN": -15, "r²SCAN": -16}}], "agreement_of_the_methods": "Each of the defect's volumes and slopes has 3 methods. Of the 9 that aren't close to zero, they agree on every sign, and their range is a median 30% of the largest size. They agree on the order of the charges' volumes.", "series_in_HSE06": {"hydrostatic_pressure": {"volume_change_%": [-1.5, 0.0, 1.5], "pressure_GPa": [2.91, 0.0, -3.05], "band_gap_eV": [5.294, 5.296, 5.311], "charge_0": {"change_in_formation_energy_meV": [-178, 0, 149], "mean_distance_from_Al_to_its_5_nearest_O_Å": [1.89, 1.893, 1.893]}, "charge_-2": {"change_in_formation_energy_meV": [-111, 0, 141], "mean_distance_from_Al_to_its_5_nearest_O_Å": [1.929, 1.93, 1.932]}, "(0/-2)_between_different_centres_above_the_valence_band_eV": [1.884, 1.85, 1.846]}, "biaxial_strain_on_(0 0 1)": {"strain_%": [-2.0, -1.0, 0.0, 1.0, 2.0], "stress_GPa": [-8.19, -4.09, 0.0, 3.97, 7.74], "volume_change_per_unit_strain": 1.05, "band_gap_eV": [5.553, 5.396, 5.296, 5.226, 5.17], "rise_of_the_valence_top_beyond_its_mean_slope_meV": [-42, -12, 0, -10, -36], "charge_0": {"change_in_formation_energy_meV": [-832, -395, 0, 319, 530], "mean_distance_from_Al_to_its_5_nearest_O_Å": [1.883, 1.889, 1.893, 1.891, 1.892]}, "charge_-2": {"change_in_formation_energy_meV": [-460, -221, 0, 192, 341], "mean_distance_from_Al_to_its_5_nearest_O_Å": [1.915, 1.924, 1.93, 1.935, 1.938]}, "(0/-2)_between_different_centres_above_the_valence_band_eV": [2.036, 1.937, 1.85, 1.787, 1.756]}, "uniaxial_stress_along_[1 0 0]": {"strain_%": [-1.0, 0.0, 1.0], "stress_GPa": [-2.3, 0.0, 2.43], "volume_change_per_unit_strain": 0.47, "band_gap_eV": [5.296, 5.296, 5.285], "charge_0": {"change_in_formation_energy_meV": [-81, 0, 74], "mean_distance_from_Al_to_its_5_nearest_O_Å": [1.89, 1.893, 1.895]}, "charge_-2": {"change_in_formation_energy_meV": [17, 0, -6], "mean_distance_from_Al_to_its_5_nearest_O_Å": [1.929, 1.93, 1.933]}, "(0/-2)_between_different_centres_above_the_valence_band_eV": [1.899, 1.85, 1.81]}}, "run_times": ["HSE06 relaxation and search for lower states of the perfect supercell, in the DFT code (144 atoms): 37 s on one H200.", "HSE06 relaxation and search for lower states, in the DFT code, 2 runs (144 atoms): 34 to 36 s each on one H100.", "HSE06 relaxations and searches for lower states under strain of the perfect supercell, in the DFT code, 2 runs (144 atoms): 54 to 107 s each on one H100.", "HSE06 relaxations and searches for lower states under strain of the perfect supercell, in the DFT code (144 atoms): 51 s on one H200.", "HSE06 relaxations and searches for lower states under strain, in the DFT code, 2 runs (144 atoms): 224 to 226 s each on one H100.", "DD-r²SCAN relaxation and search for lower states of the perfect supercell, in the DFT code (144 atoms): 49 s on one H200.", "DD-r²SCAN relaxation and search for lower states, in the DFT code, 2 runs (144 atoms): 45 to 50 s each on one H100.", "r²SCAN relaxation and search for lower states of the perfect supercell, in the DFT code (144 atoms): 147 s on 8 vCPUs (AMD EPYC).", "r²SCAN relaxation and search for lower states, in the DFT code, 2 runs (144 atoms): 269 to 302 s each on 8 vCPUs (AMD EPYC 9755)."]}